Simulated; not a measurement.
{"series": "Defects on a site of Y in bixbyite Y2O3, at the charge +2", "what_changes": "the guest", "about": "These values are gathered from the members' own records, and the series may have further members that aren't given here. A pair of members is compared in the methods that have both. The methods disagree on it if two put it in opposite orders, each by more than any stated margin, and it's otherwise too close to tell if one is within that margin. Signs are counted likewise. A percentage is null where the mean size is within the margin. Agreement between methods doesn't show that they're right.", "quantities": [{"quantity": "the relaxation volume with the Fermi level tied to the conduction band's edge, in Å³", "methods_and_checks": ["Plane-wave PAW DFT, from supercells' stresses, with each method on its own lattice. Against measurements, and as a share of their mean size, HSE06 missed the volumes of 12 dopants in Si, Ge, GaAs and diamond by 20% on average, the pressure shifts of 16 levels in Si, Ge, GaAs and InP by 19%, and the traceless dipoles of 6 defects in Si and diamond by 26%, with every clear sign right. Most of those levels' shifts are largely the band's own. No other host was checked, and so no oxide or nitride."], "members": [{"member": "Bi on a site of Y", "HSE06": 6.7, "DD-r²SCAN": 5.8, "r²SCAN": 6.8}, {"member": "Sb on a site of Y", "HSE06": 0.4, "DD-r²SCAN": -0.5, "r²SCAN": -0.1}, {"member": "Si on a site of Y", "HSE06": 0.0, "DD-r²SCAN": -0.6, "r²SCAN": -1.5}], "agreement": {"margin": 0.7, "all methods": {"on_each_member's_sign": {"agree": 1, "disagree": 0, "too_close_to_tell": 2}, "on_each_pair's_order": {"agree": 2, "disagree": 0, "too_close_to_tell": 1}}, "DD-r²SCAN against HSE06": {"on_each_member's_sign": {"agree": 1, "disagree": 0, "too_close_to_tell": 2}, "on_each_pair's_order": {"agree": 2, "disagree": 0, "too_close_to_tell": 1}, "mean_difference": -0.8, "mean_absolute_difference_as_percent_of_the_mean_size": 33.8, "mean_absolute_difference_in_changes_between_members_as_percent_of_their_mean_size": 4.5}, "r²SCAN against HSE06": {"on_each_member's_sign": {"agree": 1, "disagree": 0, "too_close_to_tell": 2}, "on_each_pair's_order": {"agree": 2, "disagree": 0, "too_close_to_tell": 1}, "mean_difference": -0.633, "mean_absolute_difference_as_percent_of_the_mean_size": 29.6, "mean_absolute_difference_in_changes_between_members_as_percent_of_their_mean_size": 23.9}}}]}